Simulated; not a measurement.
{"material": "Pnnm CuSe₂(010) on Cmcm InI(010)", "family": "metals on semiconductors and insulators", "design": {"substrate": "InI", "film": "CuSe2", "fit": 1}, "method": "One abrupt interface between two stoichiometric slabs in vacuum, at 0 K, with the film strained to the substrate. Indices are on the axes of each space group's standard setting. Each crystal was relaxed beforehand in r²SCAN+rVV10 in VASP. The learned potential PET-MAD ranked its faces and endings, and with D3 chose the arrangement, and but for magnetic metals and some other magnets set the film's thinning and inner displacements and each slab's far face, which DFT holds as they are. r²SCAN+rVV10 in our DFT code (PAW, 480 eV, dipole correction) relaxed up to 6 Å on each side of the interface, and the same atoms of each slab alone, for up to three pairs of endings. The values are those of the pair with the highest work of separation less the cost of its two cuts, which is the potential's less what the bare slabs gain in DFT. Band edges are those of the unstrained bulk crystals in HSE06, plus any spin–orbit shift from r²SCAN in VASP, lined up by the atoms' potentials in each slab's middle, and followed to the interface along any field there.", "check_against_measurements": {"summary": "The barriers were compared with published measurements on 249 pairs, whatever face was measured and with a pair's two barriers related by its measured gap, and were 0.45 eV off for electrons and 0.53 for holes (root mean square), with the largest misses on wide gaps. Their differences between two substrates under one metal beat predicting none, though for electrons only narrowly without the gaps of over 5 eV, but those between two metals on one substrate didn't: they were 0.44 eV off against 0.38, though 70% of those measured at 0.2 eV or more had the right sign. The works were compared with those of 62 pairs, mostly from liquid drops on ceramics or glass and then raised by 28% (the median by which the solid metals' calculated surface energies exceed their liquids' measured surface tensions), and were 0.76 J/m² too high on average, most of all on nitrides, SiC and diamond, and their differences were worse than predicting none (1.04 against 0.54 J/m²). The dipole is unchecked. Where two metals' barriers were calculated to differ by 0.65 eV or more, the measured difference was typically a third of that, so a ranking of metals is the calculation's, and may not hold in real contacts. The 25 electron barriers that were calculated at 0.6 eV or less, with 1.5 eV or more for holes, were 0.5 eV too low on average. About a fifth of the library was added after this comparison: most of its magnets, ordered alloys and semimetals, every crystal of over 24 atoms, and those with Pr, Nd or a noble gas. Eleven electron barriers with those metals, seven of them Cr's, were then 0.77 eV off, or 0.43 without Cr on BN, which was 2.2 eV too low. Three more were stopped unfinished.", "properties": {"electron barrier": {"bar": "missed, with an error in a change of substrate of 0.63 eV, against a bar of 0.40 and 1.31 for predicting no change", "least_change_taken_as_resolved": "0.65 eV"}, "hole barrier": {"bar": "missed, with an error in a change of substrate of 0.80 eV, against a bar of 0.40 and 1.71 for predicting no change", "least_change_taken_as_resolved": "0.8 eV"}}, "failed": {"a barrier's change between two metals on one substrate": "an error of 0.44 eV, against a bar of 0.40 and 0.38 for predicting no change", "work of separation": "an error in a change of 1.04 J/m², against a bar of 0.45 and 0.54 for predicting no change"}}, "known_limit": "Against measurements of liquid metals on crystals with a gap, this method's works of separation did worse than predicting no change. They are those of ideal, clean faces, and can be many times the measured ones, above all on diamond, SiC and nitrides. Our DFT code often warns that a k-mesh, which is shifted off Γ, lacks the crystal's symmetry. For 107 bulk crystals with that warning, the HSE06 gaps were within 0.1 eV of VASP's. Its effect on the slabs is untested.", "warnings": ["Nothing tests how far the two crystals would react in time, or whether this interface could be grown. Other faces, endings or oxygen contents can give very different values."], "caution": "Some of these results are doubtful; see the notes after them.", "substrate": {"formula": "InI", "space_group": "Cmcm", "lattice_lengths_A": [4.852, 12.628, 4.711], "face": "(010)", "cells_in_the_ending": 1, "outer_planes_before_relaxing": "In, I at 0.6 Å", "on_the_relaxed_bare_face": "each element's outermost atom lies at a depth of 0.0 Å for In and 0.6 Å for I", "hse06_gap_eV": 1.42, "r2scan_rvv10_gap_without_spin_orbit_coupling_eV": 1.26, "spin_orbit_coupling_included": true, "bare_ionisation_energy_eV": 4.69, "bare_electron_affinity_eV": 3.28}, "film": {"formula": "CuSe2", "space_group": "Pnnm", "lattice_lengths_A": [5.006, 6.195, 3.737], "face": "(010)", "cells_in_the_ending": 1, "outer_planes_before_relaxing": "Se, Cu at 0.7 Å, Se at 1.4 Å", "on_the_relaxed_bare_face": "each element's outermost atom lies at a depth of 0.0 Å for Se and 0.9 Å for Cu", "note": "The lattice lengths are the unstrained crystal's, and the bare levels the strained film's.", "bare_work_function_eV": 5.07}, "fit": "5 cells of CuSe₂(010) on 4 of InI(010), with [100] along [100], in 91.4 Å² and 124 atoms; the film is strained by +0.9% and −3.1% in the plane and +2.0% along its normal", "values": {"electron_barrier_eV": 1.26, "hole_barrier_eV": 0.16, "work_of_separation_J_per_m2": 0.34, "shortest_distance_across_A": 3.08, "interface_dipole_eV": 0.54}, "standard_errors": {"electron_barrier_eV": 0.2, "hole_barrier_eV": 0.2, "interface_dipole_eV": 0.2}, "definitions": {"electron_barrier_eV": "The substrate's conduction edge less the Fermi level.", "hole_barrier_eV": "The Fermi level less the substrate's valence edge.", "work_of_separation_J_per_m2": "The energy to part the interface into two relaxed slabs, with the film still strained.", "shortest_distance_across_A": "The shortest distance between an atom of the substrate and one of the film.", "interface_dipole_eV": "How far joining raises the film's levels against the substrate's, from where a common vacuum level puts them.", "standard_errors": "Rough allowances for tied endings, a field in a slab, charge in r²SCAN's bands or a semimetal's gap on the k-mesh. They aren't statistical, and leave out the method's own error."}, "search": ["the learned potential PET-MAD, with D3's dispersion, relaxed 32 placings, and has a work of separation of 0.36 J/m² for this one", "InI ends, before relaxing and in one cell of its face, in In, I at 0.6 Å", "CuSe₂ ends, before relaxing and in one cell of its face, in Se, Cu at 0.7 Å, Se at 1.4 Å"], "other_endings": [], "bonding": "shortest distance across 3.08 Å (Se–In, the film's atom first); contacts within 1.17 times their covalent radii and 0.7 Å of both atoms' shortest: none", "structure": {"cell_A": [[0.0, 4.852, 0.0], [-18.844, 0.0, 0.0], [0.0, 0.0, 50.4]], "symbols": "In I I In In I I In In I I In In I I In In I I In In I I In In I I In In I I In In I I In In I I In In I I In In I I In In I I In In I I In In I I In In I I In Se Cu Se Se Cu Se Se Cu Se Se Cu Se Se Cu Se Se Cu Se Se Cu Se Se Cu Se Se Cu Se Se Cu Se Se Cu Se Se Cu Se Se Cu Se Se Cu Se Se Cu Se Se Cu Se Se Cu Se Se Cu Se Se Cu Se Se Cu Se", "substrate_atoms": 64, "positions_from_the_learned_potential_A": [[-12.95, 4.85, 6.99], [-10.59, 2.43, 7.57], [-12.95, 0.0, 10.2], [-10.61, 2.42, 10.78], [-12.96, 2.43, 13.3], [-10.6, 4.85, 13.88], [-12.96, 2.43, 16.5], [-10.6, 0.0, 17.09], [-12.96, 4.85, 19.61], [-10.6, 2.43, 20.2], [-12.96, 0.0, 22.82], [-10.6, 2.43, 23.41], [-12.91, 2.41, 26.0], [-10.59, 4.85, 26.47], [-12.9, 2.42, 29.21], [-10.51, 4.85, 29.79], [-8.24, 4.85, 6.99], [-5.88, 2.43, 7.57], [-8.24, 0.0, 10.2], [-5.9, 2.42, 10.78], [-8.24, 2.43, 13.3], [-5.89, 4.85, 13.88], [-8.24, 2.43, 16.5], [-5.89, 0.0, 17.09], [-8.24, 4.85, 19.61], [-5.89, 2.43, 20.2], [-8.24, 0.0, 22.82], [-5.89, 2.43, 23.41], [-8.24, 2.41, 25.95], [-5.9, 4.85, 26.47], [-8.25, 2.42, 29.14], [-5.99, 4.85, 29.79], [-3.52, 4.85, 6.99], [-1.17, 2.43, 7.57], [-3.53, 0.0, 10.2], [-1.18, 2.42, 10.78], [-3.53, 2.43, 13.3], [-1.18, 4.85, 13.88], [-3.53, 2.43, 16.5], [-1.18, 0.0, 17.09], [-3.53, 4.85, 19.61], [-1.18, 2.43, 20.2], [-3.53, 0.0, 22.82], [-1.18, 2.43, 23.41], [-3.57, 2.41, 26.0], [-1.19, 4.84, 26.37], [-3.59, 2.41, 29.21], [-1.26, 4.83, 29.6], [-17.66, 4.85, 6.99], [-15.3, 2.43, 7.57], [-17.66, 0.0, 10.2], [-15.32, 2.42, 10.78], [-17.67, 2.43, 13.3], [-15.31, 4.85, 13.88], [-17.67, 2.43, 16.5], [-15.31, 0.0, 17.09], [-17.67, 4.85, 19.61], [-15.31, 2.43, 20.2], [-17.67, 0.0, 22.82], [-15.31, 2.43, 23.41], [-17.66, 2.4, 26.03], [-15.3, 4.85, 26.37], [-17.67, 2.42, 29.24], [-15.23, 4.83, 29.6], [-17.67, 1.72, 43.41], [-0.71, 0.39, 42.48], [-17.66, 3.65, 42.08], [-0.71, 1.29, 40.17], [-17.67, 2.78, 39.51], [-0.7, 4.26, 38.78], [-17.67, 1.82, 37.06], [-0.72, 0.34, 36.33], [-17.67, 3.69, 35.67], [-0.72, 1.18, 33.76], [-17.67, 2.73, 33.41], [-0.7, 4.05, 32.49], [-2.59, 1.72, 43.41], [-4.47, 0.39, 42.48], [-2.59, 3.65, 42.08], [-4.47, 1.29, 40.17], [-2.59, 2.78, 39.51], [-4.47, 4.26, 38.78], [-2.6, 1.83, 37.05], [-4.49, 0.35, 36.33], [-2.61, 3.71, 35.66], [-4.5, 1.25, 33.75], [-2.6, 2.78, 33.38], [-4.45, 4.15, 32.43], [-6.36, 1.72, 43.41], [-8.24, 0.39, 42.48], [-6.36, 3.65, 42.08], [-8.24, 1.29, 40.17], [-6.36, 2.78, 39.51], [-8.24, 4.26, 38.78], [-6.37, 1.85, 37.03], [-8.25, 0.37, 36.29], [-6.37, 3.73, 35.63], [-8.25, 1.28, 33.73], [-6.38, 2.87, 33.31], [-8.25, 4.22, 32.36], [-10.13, 1.72, 43.41], [-12.01, 0.39, 42.48], [-10.13, 3.65, 42.08], [-12.01, 1.29, 40.17], [-10.13, 2.78, 39.51], [-12.01, 4.26, 38.78], [-10.12, 1.85, 37.03], [-12.01, 0.36, 36.32], [-10.12, 3.72, 35.63], [-11.99, 1.25, 33.75], [-10.12, 2.87, 33.31], [-12.05, 4.15, 32.43], [-13.9, 1.72, 43.41], [-15.78, 0.39, 42.48], [-13.89, 3.65, 42.08], [-15.78, 1.29, 40.17], [-13.9, 2.78, 39.51], [-15.78, 4.26, 38.78], [-13.89, 1.83, 37.05], [-15.78, 0.34, 36.32], [-13.89, 3.71, 35.66], [-15.77, 1.18, 33.77], [-13.9, 2.78, 33.38], [-15.81, 4.05, 32.49]], "relaxed_positions_A": [[-12.95, 4.85, 6.99], [-10.59, 2.43, 7.57], [-12.95, 0.0, 10.2], [-10.61, 2.42, 10.78], [-12.96, 2.43, 13.3], [-10.6, 4.85, 13.88], [-12.96, 2.43, 16.5], [-10.6, 0.0, 17.09], [-12.96, 4.85, 19.61], [-10.6, 2.43, 20.2], [-12.96, 0.0, 22.82], [-10.6, 2.43, 23.41], [-12.91, 2.42, 25.97], [-10.59, 4.85, 26.48], [-12.92, 2.45, 29.24], [-10.51, 4.92, 29.77], [-8.24, 4.85, 6.99], [-5.88, 2.43, 7.57], [-8.24, 0.0, 10.2], [-5.9, 2.42, 10.78], [-8.24, 2.43, 13.3], [-5.89, 4.85, 13.88], [-8.24, 2.43, 16.5], [-5.89, 0.0, 17.09], [-8.24, 4.85, 19.61], [-5.89, 2.43, 20.2], [-8.24, 0.0, 22.82], [-5.89, 2.43, 23.41], [-8.24, 2.43, 25.93], [-5.9, 4.85, 26.48], [-8.25, 2.46, 29.16], [-5.99, 4.92, 29.76], [-3.52, 4.85, 6.99], [-1.17, 2.43, 7.57], [-3.53, 0.0, 10.2], [-1.18, 2.42, 10.78], [-3.53, 2.43, 13.3], [-1.18, 4.85, 13.88], [-3.53, 2.43, 16.5], [-1.18, 0.0, 17.09], [-3.53, 4.85, 19.61], [-1.18, 2.43, 20.2], [-3.53, 0.0, 22.82], [-1.18, 2.43, 23.41], [-3.58, 2.42, 25.97], [-1.18, 4.84, 26.4], [-3.57, 2.45, 29.24], [-1.25, 4.92, 29.58], [-17.66, 4.85, 6.99], [-15.3, 2.43, 7.57], [-17.66, 0.0, 10.2], [-15.32, 2.42, 10.78], [-17.67, 2.43, 13.3], [-15.31, 4.85, 13.88], [-17.67, 2.43, 16.5], [-15.31, 0.0, 17.09], [-17.67, 4.85, 19.61], [-15.31, 2.43, 20.2], [-17.67, 0.0, 22.82], [-15.31, 2.43, 23.41], [-17.67, 2.41, 26.0], [-15.3, 4.84, 26.4], [-17.67, 2.44, 29.28], [-15.24, 4.92, 29.58], [-17.67, 1.7, 43.47], [-0.71, 0.38, 42.55], [-17.67, 3.63, 42.14], [-0.71, 1.27, 40.23], [-17.67, 2.76, 39.57], [-0.71, 4.25, 38.84], [-17.67, 1.8, 37.07], [-0.71, 0.32, 36.41], [-17.67, 3.68, 35.67], [-0.72, 1.19, 33.73], [-17.67, 2.7, 33.4], [-0.7, 4.04, 32.48], [-2.6, 1.7, 43.47], [-4.48, 0.38, 42.55], [-2.59, 3.63, 42.14], [-4.48, 1.27, 40.23], [-2.6, 2.76, 39.57], [-4.48, 4.25, 38.84], [-2.6, 1.82, 37.06], [-4.49, 0.34, 36.39], [-2.6, 3.7, 35.67], [-4.5, 1.25, 33.74], [-2.6, 2.75, 33.38], [-4.45, 4.14, 32.44], [-6.37, 1.7, 43.47], [-8.25, 0.38, 42.55], [-6.36, 3.63, 42.14], [-8.25, 1.27, 40.23], [-6.37, 2.76, 39.57], [-8.25, 4.25, 38.84], [-6.37, 1.84, 37.04], [-8.25, 0.35, 36.36], [-6.37, 3.72, 35.65], [-8.25, 1.28, 33.72], [-6.37, 2.83, 33.32], [-8.25, 4.21, 32.37], [-10.13, 1.7, 43.47], [-12.02, 0.38, 42.55], [-10.13, 3.63, 42.14], [-12.02, 1.27, 40.23], [-10.14, 2.76, 39.57], [-12.02, 4.25, 38.84], [-10.13, 1.84, 37.04], [-12.01, 0.34, 36.38], [-10.13, 3.72, 35.65], [-12.0, 1.25, 33.74], [-10.12, 2.83, 33.32], [-12.04, 4.14, 32.44], [-13.9, 1.7, 43.47], [-15.79, 0.38, 42.55], [-13.9, 3.63, 42.14], [-15.79, 1.27, 40.23], [-13.9, 2.76, 39.57], [-15.79, 4.25, 38.84], [-13.9, 1.82, 37.06], [-15.78, 0.32, 36.41], [-13.9, 3.7, 35.67], [-15.77, 1.19, 33.73], [-13.9, 2.75, 33.38], [-15.8, 4.04, 32.48]], "largest_force_eV_per_A": 0.021}, "notes_on_the_results": {"warnings": ["The Fermi level has reached r²SCAN's own valence band, whose carriers hold it back, so the barriers are less sure. The edges are read just behind the relaxed atoms."]}, "run_times": ["structure search with the learned potential PET-MAD and D3 (124 atoms): 124 s on 16 vCPUs (AMD EPYC).", "r²SCAN+rVV10 potentials and edges of a bulk crystal in our DFT code (4 atoms): 4 s on 16 vCPUs (AMD EPYC).", "HSE06 band edges of a bulk crystal in our DFT code (4 atoms): 8 s on 16 vCPUs (AMD EPYC).", "r²SCAN+rVV10 relaxation of a slab in our DFT code, 3 runs (60 to 124 atoms): 32 to 803 s each on 16 vCPUs (AMD EPYC, Intel Xeon).", "r²SCAN+rVV10 single point of a slab in our DFT code, 3 runs (60 to 124 atoms): 86 to 509 s each on 16 vCPUs (Intel Xeon)."]}